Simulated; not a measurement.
{"subject": "Diffusion of Cu's own atoms along the Σ3 (111)[1-10] symmetric tilt boundary of Cu (fcc)", "series": ["Solutes and the host's own atoms diffusing along the Σ3 (111)[1-10] symmetric tilt boundary of Cu (fcc), in which the moving element changes", "Diffusion of the host's own atoms along grain boundaries of Cu (fcc), in which the boundary changes", "Diffusion of the host's own atoms along the Σ3 (111)[1-10] symmetric tilt boundary of metals, in which the host changes"], "method": "Plane-wave PAW r²SCAN, at a cutoff of 450 eV, with no spin–orbit coupling, zero-point energy, tunnelling or entropy. The periodic cell has 144 sites and one defect, 8.8 Å from its images. Its size is fixed, as are the atoms at its second boundary, 12.4 Å away. The perfect crystal's cell has 108 sites, and meshes that are about as dense. A learned potential proposed the defect's forms and the hops between them, some of several atoms at once, within about 4.5 Å of the boundary. An optimiser of ours then relaxed on r²SCAN's forces the forms that might be lowest, and the forms and saddles of the lowest routes, aiming at 0.03 eV/Å, on 6 k-points and with a Gaussian smearing of 0.25 eV. Those runs had no spin. Each relaxed hop was traced from end to end, in steps that move no atom by more than about 1 Å, so a short one may have no points but its ends and its top. No frequencies were calculated. Each energy is a single point on 35 k-points, with a search for lower electronic states, extrapolated from a smearing of 0.15 eV. There the program solves a few k-points and interpolates to the rest, and the search's trials take a coarser mesh. The other methods are such single points on r²SCAN's deciding structures, on 35 k-points, scaled to their own volume of Cu: PBEsol (360 eV, lengths × 0.9964) and RPBE (360 eV, lengths × 1.0269). Lengths, charges and moments are r²SCAN's. A route is a chain of hops that carries the defect on without end, at least partly along the named direction, and its migration barrier is its highest point over that defect's lowest form. An activation energy adds the cost of forming that defect, with the host's atoms taken from or given to the perfect crystal.", "known_errors": "In random cases without a gap, a second search, twice as hard and on another potential, changed the easiest direction's value by 0.03 eV on average (2% of the mean value), and by over 0.1 eV in 4 of 32, and the other direction's by 0.02 eV on average (1% of the mean value), and by over 0.1 eV in 3 of 32. In tests, mostly of metals' grain boundaries, a new search in a cell of about twice the area changed the easiest direction's value by 0.15 eV on average (8% of the mean value), and by over 0.1 eV in 7 of 12, and the other direction's by 0.13 eV on average (6% of the mean value), and by over 0.1 eV in 3 of 11. One ordered boundary or interface at 0 K isn't a real one, which is more disordered and has many routes.", "lab_check": "This sort missed its lab check, of activation energies in metals. Differences between guests in one metal were off by 0.41 eV, or 148% of their measured size. Differences between metals' self-diffusion were off by 0.50 eV, or 54% of their measured size. Most guests' measurements are of the triple product, which includes segregation, and were compared with the route's top over the guest in the perfect crystal. The median of three of our higher-energy boundaries stood for a polycrystal. Each was taken in its easiest direction, though a real polycrystal needs the harder ones too.", "clean_boundary": {"method": "r²SCAN", "crystal": "fcc", "sigma": 3, "disorientation_deg": 60.0, "energy_J_m2": 0.024, "excess_volume_A": -0.0, "work_of_separation_J_m2": 3.15, "roomiest_hole_radius_A": 1.79, "roomiest_hole_radius_in_the_bulk_A": 1.79, "repeat_in_coincidence_cells": 1, "found_by": "A search of 3,379 trials on interatomic potentials, ranked by the learned PET-MAD, varied the grains' slide, the boundary's number of atoms and its repeat, at the crystal's composition. r²SCAN relaxed the lowest candidates, and this is the lowest of those that ended soundly, or the simplest that ties with it."}, "in_the_perfect_crystal": [{"defect": "the Cu vacancy", "searched": {"PET-MAD": {"starts": 5, "forms": 1, "paths": 1}, "r²SCAN": {"forms": 1, "paths": 1}}, "forms": [{"form": "A", "emptiest_Cu_site_before_it_was_emptied": {"neighbours_A": {"Cu": [2.53, 2.53, 2.53, 2.53, 2.53, 2.53, 2.53, 2.53, 2.53, 2.53, 2.53, 2.53]}, "next_atom_beyond_those_A": 3.58, "Voronoi_volume_A3": 11.4}, "nearest_atom_to_that_site_now_A": 2.5, "over_the_lowest_form_eV": {"r²SCAN": 0.0}}], "formation_energy_eV": {"r²SCAN": 1.16, "PBEsol": 1.26, "RPBE": 1.01}, "main_hops": [{"hop": 1, "between_forms": ["A", "A"], "atoms_that_move_A": [["Cu", 2.47]], "Cu_at_the_top": {"neighbours_A": {"Cu": [2.34, 2.34, 2.34, 2.34, 2.71, 2.72, 2.72, 2.72]}, "next_atom_beyond_those_A": 3.31, "Voronoi_volume_A3": 14.4, "Bader_charge_e": 0.08}, "top_over_its_two_ends_eV": {"r²SCAN": [0.8, 0.8]}, "top_over_the_lowest_form_eV": {"r²SCAN": 0.8}}], "lowest_route_in_any_direction": {"hops_in_a_repeat": 1, "repeat_A": 2.53, "highest_hop": 1, "migration_barrier_eV": {"r²SCAN": 0.8, "PBEsol": 0.81, "RPBE": 0.69}}}, {"defect": "the Cu interstitial", "searched": {"PET-MAD": {"starts": 36, "forms": 2, "paths": 381}, "r²SCAN": {"forms": 1, "paths": 1, "further_tops_looked_at": 4}}, "forms": [{"form": "A", "Cu_atom_farthest_off_a_site": {"neighbours_A": {"Cu": [2.1, 2.23, 2.23, 2.23, 2.23, 2.5, 2.64, 2.64, 2.64, 2.64]}, "next_atom_beyond_those_A": 3.61, "Voronoi_volume_A3": 10.1, "from_the_nearest_Cu_site_A": 1.05, "Bader_charge_e": -0.12}, "host_atoms_well_off_their_sites": 2, "over_the_lowest_form_eV": {"r²SCAN": 0.0}}], "formation_energy_eV": {"r²SCAN": 3.5, "PBEsol": 3.62, "RPBE": 3.05}, "main_hops": [{"hop": 1, "between_forms": ["A", "A"], "atoms_that_move_A": [["Cu", 1.7], ["Cu", 1.7], ["Cu", 1.02], ["Cu", 1.01]], "Cu_at_the_top": {"neighbours_A": {"Cu": [2.13, 2.14, 2.21, 2.21, 2.32, 2.32, 2.59, 2.59]}, "next_atom_beyond_those_A": 3.11, "Voronoi_volume_A3": 10.1, "Bader_charge_e": -0.12}, "top_over_its_two_ends_eV": {"r²SCAN": [0.13, 0.13]}, "top_over_the_lowest_form_eV": {"r²SCAN": 0.13}}], "lowest_route_in_any_direction": {"hops_in_a_repeat": 2, "repeat_A": 7.15, "highest_hop": 1, "migration_barrier_eV": {"r²SCAN": 0.13, "PBEsol": 0.14, "RPBE": 0.12}}}], "at_the_boundary": [{"defect": "the Cu vacancy", "searched": {"PET-MAD": {"starts": 15, "forms": 3, "paths": 5}, "r²SCAN": {"forms": 3, "paths": 1, "further_tops_looked_at": 4}}, "forms": [{"form": "A", "emptiest_Cu_site_before_it_was_emptied": {"height_A": 2.07, "neighbours_A": {"Cu": [2.53, 2.53, 2.53, 2.53, 2.53, 2.53, 2.53, 2.53, 2.53, 2.53, 2.53, 2.53]}, "next_atom_beyond_those_A": 3.57, "Voronoi_volume_A3": 11.4}, "nearest_atom_to_that_site_now_A": 2.49, "over_the_lowest_form_eV": {"r²SCAN": 0.0}}, {"form": "B", "emptiest_Cu_site_before_it_was_emptied": {"height_A": 0.0, "neighbours_A": {"Cu": [2.53, 2.53, 2.53, 2.53, 2.53, 2.53, 2.53, 2.53, 2.53, 2.53, 2.53, 2.53]}, "next_atom_beyond_those_A": 3.58, "Voronoi_volume_A3": 11.4}, "nearest_atom_to_that_site_now_A": 2.49, "over_the_lowest_form_eV": {"r²SCAN": 0.0}}], "formation_energy_eV": {"r²SCAN": 1.17, "PBEsol": 1.27, "RPBE": 1.01}, "main_hops": [{"hop": 1, "between_forms": ["B", "B"], "atoms_that_move_A": [["Cu", 2.48]], "Cu_at_the_top": {"height_A": 0.0, "neighbours_A": {"Cu": [2.27, 2.35, 2.35, 2.38, 2.66, 2.66, 2.66, 2.66]}, "next_atom_beyond_those_A": 3.23, "Voronoi_volume_A3": 14.2, "Bader_charge_e": 0.07}, "top_over_its_two_ends_eV": {"r²SCAN": [0.77, 0.77]}, "top_over_the_lowest_form_eV": {"r²SCAN": 0.77}}], "lowest_route_along_[1-10]": {"hops_in_a_repeat": 1, "repeat_A": {"[1-10]": 2.53, "[11-2]": 0.0}, "highest_hop": 1, "migration_barrier_eV": {"r²SCAN": 0.77, "PBEsol": 0.78, "RPBE": 0.65}}, "lowest_route_along_[11-2]": {"hops_in_a_repeat": 1, "repeat_A": {"[1-10]": 1.26, "[11-2]": 2.19}, "highest_hop": 1, "migration_barrier_eV": {"r²SCAN": 0.77, "PBEsol": 0.78, "RPBE": 0.65}}}, {"defect": "the Cu interstitial", "searched": {"PET-MAD": {"starts": 45, "forms": 5, "paths": 650}, "r²SCAN": {"forms": 5, "paths": 5, "further_tops_looked_at": 18}}, "forms": [{"form": "A", "Cu_atom_farthest_off_a_site": {"height_A": 1.33, "neighbours_A": {"Cu": [2.11, 2.22, 2.22, 2.24, 2.24]}, "next_atom_beyond_those_A": 2.48, "Voronoi_volume_A3": 10.1, "from_the_nearest_Cu_site_A": 1.1, "Bader_charge_e": -0.12}, "host_atoms_well_off_their_sites": 2, "over_the_lowest_form_eV": {"r²SCAN": 0.0}}, {"form": "B", "Cu_atom_farthest_off_a_site": {"height_A": 3.4, "neighbours_A": {"Cu": [2.1, 2.22, 2.22, 2.25, 2.25, 2.5, 2.55, 2.61, 2.61, 2.79]}, "next_atom_beyond_those_A": 3.51, "Voronoi_volume_A3": 10.1, "from_the_nearest_Cu_site_A": 1.07, "Bader_charge_e": -0.12}, "host_atoms_well_off_their_sites": 2, "over_the_lowest_form_eV": {"r²SCAN": 0.05}}, {"form": "C", "Cu_atom_farthest_off_a_site": {"height_A": 1.84, "neighbours_A": {"Cu": [2.36, 2.37, 2.39, 2.41, 2.41, 2.46, 2.48, 2.48, 2.51, 2.54]}, "next_atom_beyond_those_A": 3.3, "Voronoi_volume_A3": 11.1, "from_the_nearest_Cu_site_A": 1.35, "Bader_charge_e": -0.04}, "host_atoms_well_off_their_sites": 8, "over_the_lowest_form_eV": {"r²SCAN": 0.09}}, {"form": "D", "Cu_atom_farthest_off_a_site": {"height_A": 0.83, "neighbours_A": {"Cu": [2.11, 2.19, 2.19, 2.27, 2.27, 2.42, 2.53, 2.64, 2.64]}, "next_atom_beyond_those_A": 3.28, "Voronoi_volume_A3": 10.1, "from_the_nearest_Cu_site_A": 1.18, "Bader_charge_e": -0.11}, "host_atoms_well_off_their_sites": 2, "over_the_lowest_form_eV": {"r²SCAN": 0.1}}], "formation_energy_eV": {"r²SCAN": 3.47, "PBEsol": 3.58, "RPBE": 3.02}, "main_hops": [{"hop": 1, "between_forms": ["A", "A"], "atoms_that_move_A": [["Cu", 1.57], ["Cu", 1.55], ["Cu", 0.91], ["Cu", 0.89]], "Cu_at_the_top": {"height_A": 0.97, "neighbours_A": {"Cu": [2.12, 2.15, 2.21, 2.24, 2.32, 2.35, 2.52, 2.55]}, "next_atom_beyond_those_A": 2.95, "Voronoi_volume_A3": 10.1, "Bader_charge_e": -0.12}, "top_over_its_two_ends_eV": {"r²SCAN": [0.11, 0.11]}, "top_over_the_lowest_form_eV": {"r²SCAN": 0.11}}], "lowest_route_along_[1-10]": {"hops_in_a_repeat": 2, "repeat_A": {"[1-10]": 3.79, "[11-2]": 2.19}, "highest_hop": 1, "migration_barrier_eV": {"r²SCAN": 0.11, "PBEsol": 0.12, "RPBE": 0.11}}, "lowest_route_along_[11-2]": {"hops_in_a_repeat": 2, "repeat_A": {"[1-10]": 3.79, "[11-2]": 2.19}, "highest_hop": 1, "migration_barrier_eV": {"r²SCAN": 0.11, "PBEsol": 0.12, "RPBE": 0.11}}}], "result": {"in the perfect crystal": {"carried_in_r²SCAN_by": "the Cu vacancy", "activation_energy_eV": {"r²SCAN": 1.96, "PBEsol": 2.07, "RPBE": 1.69}}, "along [1-10]": {"carried_in_r²SCAN_by": "the Cu vacancy", "activation_energy_eV": {"r²SCAN": 1.94, "PBEsol": 2.05, "RPBE": 1.66}}, "along [11-2]": {"carried_in_r²SCAN_by": "the Cu vacancy", "activation_energy_eV": {"r²SCAN": 1.94, "PBEsol": 2.05, "RPBE": 1.66}}, "easiest_direction_less_the_perfect_crystal_eV": {"r²SCAN": -0.02, "PBEsol": -0.02, "RPBE": -0.03}, "agreement": "In r²SCAN, PBEsol and RPBE the difference is within 0.05 eV of zero.", "log10_rates": {"about": "The common logarithm of (kT/h) exp(−E/kT), per second, with that activation energy as E. The prefactor is assumed, and entropies and correlation are left out, so it may be off by a few powers of ten.", "at_100_C": {"easiest direction": {"r²SCAN": -13.3, "PBEsol": -14.8, "RPBE": -9.5, "spread": 5.3}, "perfect crystal": {"r²SCAN": -13.6, "PBEsol": -15.1, "RPBE": -9.9, "spread": 5.2}}, "at_400_C": {"easiest direction": {"r²SCAN": -1.4, "PBEsol": -2.2, "RPBE": 0.7, "spread": 2.9}, "perfect crystal": {"r²SCAN": -1.5, "PBEsol": -2.4, "RPBE": 0.5, "spread": 2.9}}}}, "structures": {"of": "the Cu vacancy, at the boundary, relaxed in r²SCAN", "cell_A": [[7.5851, -4.3793, 0.0], [7.5851, 4.3793, 0.0], [0.0, 0.0, 24.7719]], "boundary_at_z_A": 12.39, "symbols": "Cu Cu Cu Cu Cu Cu Cu Cu Cu Cu Cu Cu Cu Cu Cu Cu Cu Cu Cu Cu Cu Cu Cu Cu Cu Cu Cu Cu Cu Cu Cu Cu Cu Cu Cu Cu Cu Cu Cu Cu Cu Cu Cu Cu Cu Cu Cu Cu Cu Cu Cu Cu Cu Cu Cu Cu Cu Cu Cu Cu Cu Cu Cu Cu Cu Cu Cu Cu Cu Cu Cu Cu Cu Cu Cu Cu Cu Cu Cu Cu Cu Cu Cu Cu Cu Cu Cu Cu Cu Cu Cu Cu Cu Cu Cu Cu Cu Cu Cu Cu Cu Cu Cu Cu Cu Cu Cu Cu Cu Cu Cu Cu Cu Cu Cu Cu Cu Cu Cu Cu Cu Cu Cu Cu Cu Cu Cu Cu Cu Cu Cu Cu Cu Cu Cu Cu Cu Cu Cu Cu Cu Cu Cu", "lowest_form_A": [[1.26, 0.0, 0.0], [3.79, -0.0, 0.0], [5.06, 2.19, 0.0], [5.06, -2.19, 0.0], [6.32, -0.0, 0.0], [7.58, 2.19, 0.0], [7.58, -2.19, 0.0], [8.85, 0.0, 0.0], [10.11, 2.19, 0.0], [10.11, -2.19, 0.0], [11.38, -0.0, 0.0], [13.91, -0.0, 0.0], [1.26, 1.46, 2.07], [2.53, 0.73, 4.14], [1.26, 0.0, 6.21], [1.27, 1.46, 8.28], [1.26, 0.02, 12.36], [2.52, 0.73, 14.43], [1.26, 1.46, 16.5], [1.26, 0.0, 18.57], [2.52, 0.73, 20.64], [1.26, 1.46, 22.7], [3.79, 1.46, 2.07], [5.05, 0.73, 4.14], [3.79, 0.0, 6.21], [3.77, 1.46, 8.29], [5.02, 0.74, 10.32], [3.77, 0.02, 12.36], [5.05, 0.73, 14.44], [3.79, 1.46, 16.5], [3.79, 0.0, 18.57], [5.05, 0.73, 20.64], [3.79, 1.46, 22.7], [5.06, 3.65, 2.07], [6.32, 2.92, 4.13], [5.05, 2.19, 6.2], [5.04, 3.65, 8.26], [6.31, 2.92, 10.32], [5.04, 2.2, 12.37], [6.31, 2.92, 14.44], [5.05, 3.65, 16.51], [5.05, 2.19, 18.57], [6.32, 2.92, 20.64], [5.05, 3.65, 22.7], [5.06, -0.73, 2.07], [6.32, -1.46, 4.13], [5.06, -2.19, 6.2], [5.05, -0.72, 8.26], [6.31, -1.45, 10.32], [5.04, -2.18, 12.38], [6.31, -1.46, 14.44], [5.05, -0.73, 16.5], [5.05, -2.19, 18.57], [6.32, -1.46, 20.64], [5.06, -0.73, 22.7], [6.32, 1.46, 2.07], [7.58, 0.73, 4.13], [6.32, -0.0, 6.2], [6.31, 1.46, 8.26], [7.58, 0.74, 10.32], [6.3, 0.01, 12.38], [7.58, 0.73, 14.44], [6.32, 1.46, 16.5], [6.32, 0.0, 18.57], [7.58, 0.73, 20.64], [6.32, 1.46, 22.7], [7.58, 3.65, 2.07], [8.85, 2.92, 4.14], [7.58, 2.19, 6.2], [7.58, 3.66, 8.26], [8.85, 2.95, 10.32], [7.58, 2.2, 12.38], [8.84, 2.93, 14.44], [7.58, 3.65, 16.5], [7.58, 2.19, 18.57], [8.85, 2.92, 20.64], [7.58, 3.65, 22.7], [7.58, -0.73, 2.07], [8.85, -1.46, 4.14], [7.58, -2.19, 6.2], [7.58, -0.73, 8.26], [8.86, -1.48, 10.32], [7.58, -2.18, 12.38], [8.84, -1.46, 14.44], [7.58, -0.73, 16.51], [7.58, -2.19, 18.57], [8.85, -1.46, 20.64], [7.58, -0.73, 22.7], [8.85, 1.46, 2.07], [10.11, 0.73, 4.13], [8.85, 0.01, 6.2], [8.84, 1.47, 8.26], [10.1, 0.74, 10.32], [8.84, 0.0, 12.38], [10.1, 0.74, 14.44], [8.84, 1.46, 16.51], [8.85, 0.0, 18.57], [10.11, 0.73, 20.64], [8.85, 1.46, 22.7], [10.11, 3.65, 2.07], [11.38, 2.92, 4.14], [10.11, 2.19, 6.2], [10.1, 3.67, 8.28], [11.36, 2.95, 10.32], [10.1, 2.21, 12.37], [11.37, 2.93, 14.44], [10.11, 3.65, 16.5], [10.11, 2.19, 18.57], [11.37, 2.92, 20.64], [10.11, 3.65, 22.7], [10.11, -0.73, 2.07], [11.37, -1.46, 4.14], [10.11, -2.19, 6.21], [10.11, -0.73, 8.26], [11.36, -1.47, 10.32], [10.1, -2.19, 12.36], [11.37, -1.46, 14.44], [10.11, -0.73, 16.5], [10.11, -2.19, 18.57], [11.37, -1.46, 20.64], [10.11, -0.73, 22.7], [11.38, 1.46, 2.07], [12.64, 0.73, 4.13], [11.37, 0.01, 6.2], [11.37, 1.47, 8.26], [12.63, 0.74, 10.32], [11.36, 0.0, 12.38], [12.63, 0.74, 14.44], [11.37, 1.46, 16.51], [11.37, 0.0, 18.57], [12.64, 0.73, 20.64], [11.38, 1.46, 22.7], [13.91, 1.46, 2.07], [15.17, 0.73, 4.14], [13.9, -0.0, 6.2], [13.91, 1.46, 8.26], [15.18, 0.74, 10.32], [13.9, 0.01, 12.38], [15.16, 0.74, 14.44], [13.9, 1.46, 16.51], [13.9, 0.0, 18.57], [15.17, 0.73, 20.64], [13.9, 1.46, 22.7]], "top_of_the_easiest_route_A": [[1.26, 0.0, 0.0], [3.79, 0.0, 0.0], [5.06, 2.19, 0.0], [5.06, -2.19, 0.0], [6.32, 0.0, 0.0], [7.58, 2.19, 0.0], [7.58, -2.19, 0.0], [8.85, 0.0, 0.0], [10.11, 2.19, 0.0], [10.11, -2.19, 0.0], [11.38, 0.0, 0.0], [13.91, 0.0, 0.0], [1.26, 1.46, 2.07], [2.52, 0.73, 4.13], [1.25, 0.01, 6.2], [1.24, 1.46, 8.28], [2.49, 0.72, 10.35], [2.49, 0.72, 14.43], [1.24, 1.46, 16.49], [1.25, 0.01, 18.57], [2.52, 0.73, 20.64], [1.26, 1.46, 22.7], [3.79, 1.46, 2.07], [5.05, 0.74, 4.13], [3.79, 0.0, 6.19], [3.78, 1.46, 8.27], [5.04, 0.75, 10.33], [3.72, 0.04, 12.39], [5.04, 0.75, 14.44], [3.78, 1.46, 16.51], [3.79, 0.0, 18.58], [5.05, 0.74, 20.64], [3.79, 1.46, 22.7], [5.05, 3.65, 2.07], [6.31, 2.92, 4.14], [5.05, 2.19, 6.21], [5.05, 3.65, 8.28], [6.34, 2.94, 10.39], [5.03, 2.22, 12.39], [6.34, 2.94, 14.38], [5.05, 3.65, 16.5], [5.05, 2.19, 18.57], [6.31, 2.92, 20.64], [5.05, 3.65, 22.7], [5.05, -0.73, 2.07], [6.32, -1.45, 4.14], [5.05, -2.18, 6.2], [5.05, -0.72, 8.26], [6.31, -1.44, 10.33], [5.0, -2.1, 12.39], [6.31, -1.44, 14.44], [5.05, -0.72, 16.51], [5.05, -2.18, 18.58], [6.32, -1.45, 20.64], [5.05, -0.73, 22.7], [6.32, 1.46, 2.07], [7.58, 0.74, 4.13], [6.32, 0.01, 6.2], [6.31, 1.48, 8.28], [7.57, 0.77, 10.35], [6.3, 0.06, 12.39], [7.57, 0.77, 14.43], [6.31, 1.48, 16.49], [6.32, 0.01, 18.57], [7.58, 0.74, 20.64], [6.32, 1.46, 22.7], [7.58, 3.65, 2.07], [8.84, 2.92, 4.13], [7.57, 2.2, 6.2], [7.57, 3.66, 8.27], [8.88, 2.9, 10.24], [8.04, 3.38, 12.39], [8.88, 2.9, 14.53], [7.57, 3.66, 16.5], [7.57, 2.2, 18.57], [8.84, 2.92, 20.64], [7.58, 3.65, 22.7], [7.58, -0.73, 2.07], [8.84, -1.46, 4.13], [7.58, -2.18, 6.21], [7.58, -0.72, 8.27], [8.82, -1.45, 10.33], [7.55, -2.18, 12.39], [8.83, -1.45, 14.44], [7.58, -0.72, 16.5], [7.58, -2.19, 18.57], [8.84, -1.46, 20.64], [7.58, -0.73, 22.7], [8.85, 1.46, 2.07], [10.11, 0.73, 4.13], [8.84, -0.0, 6.19], [8.84, 1.45, 8.23], [10.08, 0.73, 10.31], [8.78, 0.04, 12.39], [10.08, 0.73, 14.46], [8.84, 1.45, 16.54], [8.84, -0.0, 18.58], [10.11, 0.73, 20.64], [8.85, 1.46, 22.7], [10.11, 3.65, 2.07], [11.37, 2.92, 4.13], [10.11, 2.19, 6.18], [10.11, 3.66, 8.23], [11.36, 2.94, 10.31], [10.11, 2.19, 12.39], [11.36, 2.94, 14.46], [10.11, 3.66, 16.54], [10.11, 2.19, 18.59], [11.37, 2.92, 20.64], [10.11, 3.65, 22.7], [10.11, -0.73, 2.07], [11.37, -1.46, 4.14], [10.1, -2.19, 6.2], [10.1, -0.73, 8.26], [11.36, -1.46, 10.33], [10.05, -2.19, 12.39], [11.36, -1.46, 14.44], [10.1, -0.73, 16.51], [10.1, -2.19, 18.57], [11.37, -1.46, 20.64], [10.11, -0.73, 22.7], [11.38, 1.46, 2.07], [12.64, 0.73, 4.13], [11.37, 0.0, 6.2], [11.36, 1.47, 8.25], [12.6, 0.76, 10.3], [11.27, 0.01, 12.39], [12.6, 0.76, 14.47], [11.36, 1.47, 16.52], [11.37, 0.0, 18.58], [12.64, 0.73, 20.64], [11.37, 1.46, 22.7], [13.9, 1.46, 2.07], [15.16, 0.73, 4.14], [13.9, 0.01, 6.21], [13.9, 1.47, 8.28], [15.16, 0.7, 10.39], [13.66, 0.14, 12.39], [15.16, 0.7, 14.38], [13.9, 1.47, 16.5], [13.9, 0.01, 18.56], [15.16, 0.73, 20.64], [13.9, 1.46, 22.7]]}, "run_times": ["search for forms and paths on the learned potential PET-MAD, 2 runs (143 to 145 atoms): 86 to 6,705 s each on 16 vCPUs (AMD EPYC, Intel Xeon).", "r²SCAN relaxations of forms, paths and saddles in the DFT code, 29 runs (107 to 145 atoms): 63 to 7,378 s each on 8 vCPUs (AMD EPYC, Intel Xeon).", "search for forms and paths on the learned potential PET-MAD, 18 runs (107 to 145 atoms): 3 to 1,938 s each on 8 vCPUs (AMD EPYC, Intel Xeon).", "r²SCAN single point, with a search for lower electronic states, in the DFT code, 11 runs (107 to 145 atoms): 30 to 61 s each on one H200.", "PBEsol stresses of the perfect crystal, for its lattice, in the DFT code (1 atoms): 4 s on 16 vCPUs (AMD EPYC).", "PBEsol single point, with a search for lower electronic states, in the DFT code, 6 runs (143 to 145 atoms): 23 to 27 s each on one H200.", "RPBE stresses of the perfect crystal, for its lattice, in the DFT code (1 atoms): 5 s on 16 vCPUs (AMD EPYC).", "RPBE single point, with a search for lower electronic states, in the DFT code (143 atoms): 22 s on one H100.", "RPBE single point, with a search for lower electronic states, in the DFT code, 5 runs (143 to 145 atoms): 23 to 26 s each on one H200.", "r²SCAN single point, with a search for lower electronic states, in the DFT code, 2 runs (108 to 144 atoms): 371 to 880 s each on 16 vCPUs (AMD EPYC).", "PBEsol single point, with a search for lower electronic states, in the DFT code (144 atoms): 567 s on 16 vCPUs (AMD EPYC).", "RPBE single point, with a search for lower electronic states, in the DFT code (144 atoms): 441 s on 16 vCPUs (AMD EPYC).", "PBEsol single point, with a search for lower electronic states, in the DFT code, 5 runs (107 to 109 atoms): 311 to 353 s each on 8 vCPUs (AMD EPYC).", "RPBE single point, with a search for lower electronic states, in the DFT code, 5 runs (107 to 109 atoms): 325 to 378 s each on 8 vCPUs (AMD EPYC).", "r²SCAN single point, with a search for lower electronic states, in the DFT code (109 atoms): 38 s on one H100."]}